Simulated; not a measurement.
{"formula": "RaCu2S2", "space_group": "I4/mmm", "property": "effective masses", "method": {"name": "r²SCAN without spin–orbit coupling or phonons, as the bare bands' conductivity masses, averaged over each edge's carriers at 300 K", "program": "The DFT code and BoltzTraP2 26.3.1"}, "notes": ["A carrier's mass is the harmonic mean over directions.", "The distance to the next band is the least at one k-point, among the states within 0.1 eV of the edge.", "Spin–orbit coupling on its heavy atoms can change the masses markedly.", "Spin–orbit coupling splits a degenerate valence top, and can make the holes' density-of-states mass lighter.", "The remaining notes are on the crystal's structure and ground state.", "Nearly all the compounds of Ra from which the hull is built are copies of like elements' compounds, so a missing competing phase is likelier than usual.", "r²SCAN puts Cu's and Ag's filled d levels too high, so such a compound's gap is typically 0.6 to 1.1 eV too narrow, and can close."], "caution": "Some of these results are doubtful; see the notes after them.", "values": {"electron_mass_mₑ": 0.38, "electron_masses_by_direction_mₑ": {"in the ab plane": 0.26, "along c": 4.4}, "electron_density_of_states_mass_mₑ": 0.6, "effective_density_of_conduction_states_at_300_K_per_cm3": 1.2e+19, "conduction_bottom_at": "Γ", "distance_to_the_next_conduction_band_eV": 0.57, "hole_mass_mₑ": 1.3, "hole_masses_by_direction_mₑ": {"in the ab plane": 0.96, "along c": 6.3}, "hole_density_of_states_mass_mₑ": 3.1, "effective_density_of_valence_states_at_300_K_per_cm3": 1.4e+20, "valence_top_at": "Γ", "distance_to_the_next_valence_band_eV": 0.0}, "structure": {"cell": {"a": 3.95, "c": 12.789}, "sites": [["Ra", "2a", 0, 0, 0], ["Cu", "4d", 0, 0.5, 0.25], ["S", "4e", 0, 0, 0.3561]], "relaxed_in": "r²SCAN", "starting_structure": "a guess, made by putting other elements into another crystal's structure, with its cell estimated from like compounds, by learned potentials and a fit to DFT's volumes"}, "ground_state": {"method": "r²SCAN", "program": "dft", "energy_above_hull_meV_per_atom": 36, "magnetic_order": "none"}, "notes_on_the_results": {"notes": ["Two bands meet at the valence top, to within 5 meV.", "The gap of these bands, 0.97 eV, is well under HSE06's with spin–orbit coupling, 1.65, so a light band's mass is probably too light.", "The remaining notes are on the crystal's structure and ground state.", "Another structure of this formula, one built by analogy with a form of BaCu₂S₂, in space group Pnma, lies 6 meV per atom below the crystal."], "on_the_method": {"known_error": "These bands' gap is far from HSE06's, which our tests don't cover, and a light band's mass can then be off by a factor of two or more."}}, "run_times": {"this_property": ["r²SCAN single point with band energies, 7 runs (5 atoms, 243 k-points): from 11 s (bands at 1 k-point) to 32 s (bands at 191 k-points) on 4 vCPUs (Intel Xeon), summing to 2.9 min.", "BoltzTraP2, band interpolation and Boltzmann transport (5 atoms, 4 bands, 624 irreducible k-points): 30 s on 4 vCPUs (AMD EPYC).", "Together these used 14 vCPU-minutes."]}}